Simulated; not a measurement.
{"series": "Selective deposition: MoCl₅ [molybdenum pentachloride] on a layer of benzaldehyde on each surface", "what_changes": "the surface", "about": "These values are gathered from the members' own records, and the series may have further members that aren't given here. A pair of members is compared in the methods that have both. The methods disagree on it if two put it in opposite orders, each by more than any stated margin, and it's otherwise too close to tell if one is within that margin. Signs are counted likewise. A percentage is null where the mean size is within the margin. Agreement between methods doesn't show that they're right.", "quantities": [{"quantity": "the whole precursor's adsorption energy on the full layer, in eV", "methods_and_checks": ["Plane-wave PAW DFT on slabs in the DFT code. Learned potentials proposed the structures, r²SCAN+rVV10 converged them, and any other method is a single point on those. Energies have no zero-point terms. Each member has the fastest of its searched reactions, by transition-state theory at 250 °C and 10 Pa, so the sort can change along the series. A product can fall back until its by-product leaves, or until a further step uses it up, which is assumed to take a second. An H atom that splits off an arriving molecule on a metal is assumed not to return. The layer is one packing in a small periodic cell, on an ideal slab, and a missing molecule repeats in every cell. A real layer has a range of gaps, and boundaries and dirt, and can spread aside to make room. A co-reactant can also change it, as by hydrolysing a silane's remaining ligands. So these numbers don't say whether a real film grows. No barrier in a layer has been checked against a measurement. Forty cases on layers were searched again, from another seed and with twice the effort. In r²SCAN+rVV10, 76 bound states moved by 0.06 eV on average (5% of the binding), and three were lower by 0.2 to 0.9 eV. 126 reactions' tops moved by 0.15 eV (13% of their mean distance from the gas's level): 12 were lower by 0.2 to 1.3 eV, and 14 higher by 0.2 to 1.0. So the fastest rate at 250 °C moved over a hundredfold on 17 of 75 faces. Both searches share their potentials and their rules for sites, and can miss the same path. These are calculated steps on ideal slabs, and no forecast of whether or where a film grows, even where the methods agree. A rule that we built on such steps called 22 of 50 published cases of selective deposition rightly (44%), where always saying “no selectivity” gets 25."], "members": [{"member": "bare Mo(110)", "r²SCAN+rVV10": -3.01, "rev-vdW-DF2": -2.28, "optB88-vdW": -2.43}, {"member": "bare TiN(100)", "r²SCAN+rVV10": -4.51, "rev-vdW-DF2": -3.56, "optB88-vdW": -3.83}, {"member": "bare W(110)", "r²SCAN+rVV10": -2.39, "rev-vdW-DF2": -1.79, "optB88-vdW": -1.92}], "agreement": {"margin": 0.1, "all methods": {"on_each_member's_sign": {"agree": 3, "disagree": 0}, "on_each_pair's_order": {"agree": 3, "disagree": 0}}, "rev-vdW-DF2 against r²SCAN+rVV10": {"on_each_member's_sign": {"agree": 3, "disagree": 0}, "on_each_pair's_order": {"agree": 3, "disagree": 0}, "mean_difference": 0.76, "mean_absolute_difference_as_percent_of_the_mean_size": 23.0, "mean_absolute_difference_in_changes_between_members_as_percent_of_their_mean_size": 16.5}, "optB88-vdW against r²SCAN+rVV10": {"on_each_member's_sign": {"agree": 3, "disagree": 0}, "on_each_pair's_order": {"agree": 3, "disagree": 0}, "mean_difference": 0.577, "mean_absolute_difference_as_percent_of_the_mean_size": 17.5, "mean_absolute_difference_in_changes_between_members_as_percent_of_their_mean_size": 9.9}}}, {"quantity": "the whole precursor's adsorption energy on the layer with one molecule missing, in eV", "methods_and_checks": ["Plane-wave PAW DFT on slabs in the DFT code. Learned potentials proposed the structures, r²SCAN+rVV10 converged them, and any other method is a single point on those. Energies have no zero-point terms. Each member has the fastest of its searched reactions, by transition-state theory at 250 °C and 10 Pa, so the sort can change along the series. A product can fall back until its by-product leaves, or until a further step uses it up, which is assumed to take a second. An H atom that splits off an arriving molecule on a metal is assumed not to return. The layer is one packing in a small periodic cell, on an ideal slab, and a missing molecule repeats in every cell. A real layer has a range of gaps, and boundaries and dirt, and can spread aside to make room. A co-reactant can also change it, as by hydrolysing a silane's remaining ligands. So these numbers don't say whether a real film grows. No barrier in a layer has been checked against a measurement. Forty cases on layers were searched again, from another seed and with twice the effort. In r²SCAN+rVV10, 76 bound states moved by 0.06 eV on average (5% of the binding), and three were lower by 0.2 to 0.9 eV. 126 reactions' tops moved by 0.15 eV (13% of their mean distance from the gas's level): 12 were lower by 0.2 to 1.3 eV, and 14 higher by 0.2 to 1.0. So the fastest rate at 250 °C moved over a hundredfold on 17 of 75 faces. Both searches share their potentials and their rules for sites, and can miss the same path. These are calculated steps on ideal slabs, and no forecast of whether or where a film grows, even where the methods agree. A rule that we built on such steps called 22 of 50 published cases of selective deposition rightly (44%), where always saying “no selectivity” gets 25."], "members": [{"member": "bare Mo(110)", "note": "No sound bound state of the whole precursor was found, but a pose reacted as DFT relaxed it."}, {"member": "bare TiN(100)", "r²SCAN+rVV10": -5.69, "rev-vdW-DF2": -5.0, "optB88-vdW": -5.25}, {"member": "bare W(110)", "r²SCAN+rVV10": -6.75, "rev-vdW-DF2": -6.18, "optB88-vdW": -6.08}], "agreement": {"margin": 0.1, "all methods": {"on_each_member's_sign": {"agree": 2, "disagree": 0}, "on_each_pair's_order": {"agree": 1, "disagree": 0}}, "rev-vdW-DF2 against r²SCAN+rVV10": {"on_each_member's_sign": {"agree": 2, "disagree": 0}, "on_each_pair's_order": {"agree": 1, "disagree": 0}, "mean_difference": 0.63, "mean_absolute_difference_as_percent_of_the_mean_size": 10.1, "mean_absolute_difference_in_changes_between_members_as_percent_of_their_mean_size": 11.3}, "optB88-vdW against r²SCAN+rVV10": {"on_each_member's_sign": {"agree": 2, "disagree": 0}, "on_each_pair's_order": {"agree": 1, "disagree": 0}, "mean_difference": 0.555, "mean_absolute_difference_as_percent_of_the_mean_size": 8.9, "mean_absolute_difference_in_changes_between_members_as_percent_of_their_mean_size": 21.7}}}, {"quantity": "the energy of the fastest reaction's top on the layer with one molecule missing, from the reactants, in eV", "methods_and_checks": ["Plane-wave PAW DFT on slabs in the DFT code. Learned potentials proposed the structures, r²SCAN+rVV10 converged them, and any other method is a single point on those. Energies have no zero-point terms. Each member has the fastest of its searched reactions, by transition-state theory at 250 °C and 10 Pa, so the sort can change along the series. A product can fall back until its by-product leaves, or until a further step uses it up, which is assumed to take a second. An H atom that splits off an arriving molecule on a metal is assumed not to return. The layer is one packing in a small periodic cell, on an ideal slab, and a missing molecule repeats in every cell. A real layer has a range of gaps, and boundaries and dirt, and can spread aside to make room. A co-reactant can also change it, as by hydrolysing a silane's remaining ligands. So these numbers don't say whether a real film grows. No barrier in a layer has been checked against a measurement. Forty cases on layers were searched again, from another seed and with twice the effort. In r²SCAN+rVV10, 76 bound states moved by 0.06 eV on average (5% of the binding), and three were lower by 0.2 to 0.9 eV. 126 reactions' tops moved by 0.15 eV (13% of their mean distance from the gas's level): 12 were lower by 0.2 to 1.3 eV, and 14 higher by 0.2 to 1.0. So the fastest rate at 250 °C moved over a hundredfold on 17 of 75 faces. Both searches share their potentials and their rules for sites, and can miss the same path. These are calculated steps on ideal slabs, and no forecast of whether or where a film grows, even where the methods agree. A rule that we built on such steps called 22 of 50 published cases of selective deposition rightly (44%), where always saying “no selectivity” gets 25."], "members": [{"member": "bare Mo(110)", "note": "MoCl₅ → MoCl₄* + Cl*. It's taken to have no barrier, which DFT didn't test. Somewhere on its path other bonds changed too, or an inhibitor was pushed up."}, {"member": "bare TiN(100)", "note": "MoCl₅ → MoCl₄* + Cl*. Somewhere on its path inhibitors have moved across the face, with no barrier calculated for that. Somewhere on its path other bonds changed too, or an inhibitor was pushed up.", "r²SCAN+rVV10": -4.93, "rev-vdW-DF2": -4.26, "optB88-vdW": -4.59}, {"member": "bare W(110)", "note": "MoCl₅ → MoCl₄* + Cl*.", "r²SCAN+rVV10": -6.4, "rev-vdW-DF2": -5.83, "optB88-vdW": -5.73}], "agreement": {"margin": 0.1, "all methods": {"on_each_member's_sign": {"agree": 2, "disagree": 0}, "on_each_pair's_order": {"agree": 1, "disagree": 0}}, "rev-vdW-DF2 against r²SCAN+rVV10": {"on_each_member's_sign": {"agree": 2, "disagree": 0}, "on_each_pair's_order": {"agree": 1, "disagree": 0}, "mean_difference": 0.62, "mean_absolute_difference_as_percent_of_the_mean_size": 10.9, "mean_absolute_difference_in_changes_between_members_as_percent_of_their_mean_size": 6.8}, "optB88-vdW against r²SCAN+rVV10": {"on_each_member's_sign": {"agree": 2, "disagree": 0}, "on_each_pair's_order": {"agree": 1, "disagree": 0}, "mean_difference": 0.505, "mean_absolute_difference_as_percent_of_the_mean_size": 8.9, "mean_absolute_difference_in_changes_between_members_as_percent_of_their_mean_size": 22.4}}}]}